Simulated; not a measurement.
{"formula": "LaCu3Ga2", "space_group": "Cmmm", "property": "plasma frequency and Fermi velocity", "method": {"name": "r²SCAN", "program": "The DFT code and BoltzTraP2 26.3.1", "known_error": "In our tests on 28 metals, its plasma frequencies missed the measured ones by 13% in the median and were mostly too high, most of all in the magnets Fe and FeSn, at 1.7 and 2.6 times the measured."}, "notes": ["BoltzTraP2 interpolated the bands from 868 irreducible k-points. The sums over the Fermi surface are at 300 K, without spin–orbit coupling. The plasma frequency is Drude's, unscreened. All electrons are taken to have one mean free path λ, which isn't calculated. Correlations that make electrons heavier are left out."], "values": {"plasma_frequency_eV": 5.28, "rms_fermi_velocity_1e5_m_per_s": 6.77, "resistivity_times_mean_free_path_1e-16_ohm_m2": 12.5, "lowest_plasma_frequency_eV": 4.92, "highest_plasma_frequency_eV": 5.9, "resistivity_times_mean_free_path_along_best_axis_1e-16_ohm_m2": 10.1, "resistivity_times_mean_free_path_along_worst_axis_1e-16_ohm_m2": 14.4}, "structure": {"cell": {"a": 5.331, "b": 8.961, "c": 4.175}, "sites": [["La", "2a", 0, 0, 0], ["Cu", "2c", 0.5, 0, 0.5], ["Cu", "4i", 0, 0.3396, 0], ["Ga", "4f", 0.25, 0.25, 0.5]], "relaxed_in": "r²SCAN", "starting_structure": "a guess, made by putting other elements into another crystal's structure, and relaxing or resizing it with learned potentials"}, "ground_state": {"method": "r²SCAN", "program": "dft", "energy_above_hull_meV_per_atom": 14, "magnetic_order": "none"}, "notes_on_the_results": {"notes": ["The plasma frequency is 5.90 eV along a, 4.98 along c and 4.92 along b, with a root mean square of 5.28. On their own k-mesh, these sums have 0.39 states per eV and atom at the Fermi level.", "The resistivity times λ is 10.1 × 10⁻¹⁶ Ω m² along a, 13.9 along b and 14.4 along c, with a harmonic mean of 12.5."]}, "run_times": {"this_property": ["r²SCAN single point with band energies (6 atoms, 504 k-points, bands at 135 k-points): 18 s on 4 vCPUs (AMD EPYC).", "r²SCAN single point with band energies, 4 runs (6 atoms, 504 k-points): from 7 s (bands at 347 k-points) to 11 s (bands at 868 k-points) on 16 vCPUs (AMD EPYC), summing to 38 s.", "BoltzTraP2, band interpolation and Boltzmann transport, 3 runs (6 atoms, 5 bands): from 11 s (135 irreducible k-points) to 17 s (868 irreducible k-points) on 4 vCPUs, summing to 41 s.", "Together these used 14 vCPU-minutes."]}}